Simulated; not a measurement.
{"series": "Thermal ALD from Co2(CO)8 and SiH3N(CH3)2", "what_changes": "the film or its face", "about": "These values are gathered from the members' own records, and the series may have further members that aren't given here. A pair of members is compared in the methods that have both. The methods disagree on it if two put it in opposite orders, each by more than any stated margin, and it's otherwise too close to tell if one is within that margin. Signs are counted likewise. A percentage is null where the mean size is within the margin. Agreement between methods doesn't show that they're right.", "quantities": [{"quantity": "the lowest temperature at which the precursor by itself goes on depositing its metal, or a carbide, nitride, oxide or phosphide of it, in K", "methods_and_checks": ["Our own mean-field simulations of thermal ALD on one face of the film, every 25 °C from 50 to 650 °C, with rate constants from plane-wave DFT: rev-vdW-DF2's structures and vibrations, and each functional's single points. Doses are 10 Pa of the precursor for 2 s and 100 Pa of each co-reactant for 10 s. optB88-vdW is close kin to rev-vdW-DF2, and RPBE has no dispersion, which can give a molecule a false barrier to landing. The model has only the film's own surface and buries free carbon only where a quantity says so, so it can miss the decomposition that ends a real window. It assumes that by-products never return, so that an uphill cycle can run, that a dose of Si or B limits itself, and that just one layer of a compound film can react in a cycle, and mixes freely. It also assumes that H and a co-reactant's own species don't crowd the precursor's, though in DFT's layers they do. Many windows rest on that, so a note gives rev-vdW-DF2's value with shared crowding where it differs. Each cycle has its own list of steps, whose choice can change a carbon-bearing precursor's growth hundreds of times, and decide whether there is any. A full layer can jam, since a step's products need their whole size in it, which can give a false lack of growth. Growth can be very sensitive to those sizes: making one residue 7% smaller cut one cycle's a hundredfold, and giving fragments that differ only in H their own sizes, in place of one, moved some onsets by over 200 K, in several functionals alike. Growth counts as the film's where it's near its composition, the precursor doesn't go on depositing with its residues, and no one foreign solid stays favoured, with over one atom a nm² of its foreign elements on the face, through all the doses (in unlimited growth, the precursor's) of the last cycle, or of most of the last ones where they swing. One usually is after some dose, so a real film may be impure. Growth doesn't count as self-limited where a longer dose of the precursor, or of a co-reactant with Al or Zn, was found to raise the deposit steeply, to several layers. All four functionals put every checked deposition from a halide, a carbonyl or RuO4 too far uphill, by about half of its enthalpy's mean size, so a lack of growth, or etching, may be false even where they agree. This model missed our pass mark against published processes (70% of each outcome right, and temperatures within 50 K, better than guessing their median and 75% in order). So did an earlier version, whose cases guided its changes. It ran at its own doses, on flat faces, and is fitted to no case, but wasn't built blind to any. Growth counted, self-limited or not, at any temperature that the paper tried, unless one foreign solid stayed favoured. The figures are rev-vdW-DF2's. Its new cases are too few for a pass. Of 6 processes that grew the metal, it grew it in 3, but all of those are just old cases with one more dose. In 6 that grew an oxide or a nitride, it grew no metal, but nothing else either. For 7 precursors, its temperatures of decomposition were a mean 219 K from the published ones (42% of the absolute temperature; +162 K with its sign), or 120 K (23%; +40 K) if their carbon can become graphite, against 85 K for guessing their median. Many of the published ones are only upper bounds, and one is disputed. On the old cases, which are no test of the changes, it grew the metal in 19 of the 24 that did (RPBE in 4, and rev-vdW-DF2 in 2 if every adsorbate crowds every other), and wrongly in 3 of the 11 that didn't. It was off by 78 K (16%; +58 K) in 18 lowest reported temperatures of growth, against 47 K for guessing, and by 267 K (50%; +255 K) in 8 of decomposition, or 126 K (24%; +37 K) with graphite, against 86 K. Temperatures outside 50 to 650 °C count as those ends, and without graphite 9 of the 15 precursors didn't decompose below 650 °C. Most of the processes that grew the metal burn the ligands of Ru, Rh or Ir, and none confirms the model's growth from a chloride, or of a silicide or an aluminide. The model also missed our pass mark on published processes for Co, Cu, Ni, Pt, W and four nitrides, with no silicide or aluminide among them. They were listed beforehand, but the model was then changed after runs on closely related cycles, and a few weren't calculated. In rev-vdW-DF2 it grew the metal in 13 of 15 that did (7 if every adsorbate crowds every other, and 4 in RPBE), though two of those were only a Cu precursor's own decomposition. The count stayed at 13 until more of nitrogen's steps were added, which made it 14, but that came after these results had been seen, so the gain is no test. It grew the metal in just 2 of 12 more that had been set aside as poorer tests. It grew a conducting nitride in 2 of 10 that did, and only from 450 °C. Of 28 that gave an oxide, another nitride or nothing, it wrongly grew the conductor in 11 (4 with that crowding), and nothing in 14. With O₂ or O₃ as the only co-reactant, all 12 processes of Co, Cu, Ni and W really gave oxides, but it gave the metal in 7. It was off by a mean 122 K (23% of the absolute temperature; +89 K with its sign) in 11 lowest reported temperatures of growth, most of all on the nitrides, against 79 K for guessing their median. In 11 temperatures of decomposition, many only bounds and none on Cu or Ni, it was off by 264 K (51%; +264 K), or 135 K (26%; +84 K) with graphite, against 66 K. Those figures count as 650 °C the 2 that didn't grow below that, and the 7 that didn't decompose (1 with graphite)."], "members": [{"member": "CoSi(100)", "note": "Perhaps lower in RPBE. Any metal from the precursor by itself grows at this compound face's rates, though it would soon cover the face, so such growth may be false. The precursor's carbon has no sink in the model's main runs, so any that stays shuts the face, and limits the growth by assumption. A lack of deposition by the precursor alone, or a window's upper end, is therefore no sign that it's stable. In the other limit, if its carbon can also become graphite with no barrier, which may be too easy, the precursor alone first goes on depositing at 125 °C in rev-vdW-DF2. Only bare C atoms and chains become graphite, so any other fragments can jam the face, and delay that by over 100 K.", "rev-vdW-DF2": 398.0, "r²SCAN+rVV10": 398.0, "optB88-vdW": 398.0, "RPBE": 323.0}, {"member": "CoSi₂(110)", "note": "With shared crowding, 473 K. Any metal from the precursor by itself grows at this compound face's rates, though it would soon cover the face, so such growth may be false. The precursor's carbon has no sink in the model's main runs, so any that stays shuts the face, and limits the growth by assumption. A lack of deposition by the precursor alone, or a window's upper end, is therefore no sign that it's stable. In the other limit, if its carbon can also become graphite with no barrier, which may be too easy, the precursor alone first goes on depositing at 225 °C in rev-vdW-DF2. Only bare C atoms and chains become graphite, so any other fragments can jam the face, and delay that by over 100 K.", "rev-vdW-DF2": 498.0, "r²SCAN+rVV10": 448.0, "optB88-vdW": 448.0, "RPBE": 648.0}, {"member": "CoSi₂(111)", "note": "Any metal from the precursor by itself grows at this compound face's rates, though it would soon cover the face, so such growth may be false. The precursor's carbon has no sink in the model's main runs, so any that stays shuts the face, and limits the growth by assumption. A lack of deposition by the precursor alone, or a window's upper end, is therefore no sign that it's stable. In the other limit, if its carbon can also become graphite with no barrier, which may be too easy, the precursor alone first goes on depositing at 275 °C in rev-vdW-DF2. Only bare C atoms and chains become graphite, so any other fragments can jam the face, and delay that by over 100 K.", "rev-vdW-DF2": 548.0, "r²SCAN+rVV10": 473.0, "optB88-vdW": 548.0, "RPBE": 548.0}], "agreement": {"margin": 25.0, "all methods but RPBE": {"on_each_member's_sign": {"agree": 3, "disagree": 0}, "on_each_pair's_order": {"agree": 2, "disagree": 0, "too_close_to_tell": 1}}, "all methods": {"on_each_member's_sign": {"agree": 3, "disagree": 0}, "on_each_pair's_order": {"agree": 2, "disagree": 1}}, "r²SCAN+rVV10 against rev-vdW-DF2": {"on_each_member's_sign": {"agree": 3, "disagree": 0}, "on_each_pair's_order": {"agree": 2, "disagree": 0, "too_close_to_tell": 1}, "mean_difference": -41.7, "mean_absolute_difference_as_percent_of_the_mean_size": 8.7, "mean_absolute_difference_in_changes_between_members_as_percent_of_their_mean_size": 50.0}, "optB88-vdW against rev-vdW-DF2": {"on_each_member's_sign": {"agree": 3, "disagree": 0}, "on_each_pair's_order": {"agree": 3, "disagree": 0}, "mean_difference": -16.7, "mean_absolute_difference_as_percent_of_the_mean_size": 3.5, "mean_absolute_difference_in_changes_between_members_as_percent_of_their_mean_size": 33.3}, "RPBE against rev-vdW-DF2": {"on_each_member's_sign": {"agree": 3, "disagree": 0}, "on_each_pair's_order": {"agree": 2, "disagree": 1}, "mean_difference": 25.0, "mean_absolute_difference_as_percent_of_the_mean_size": 15.6, "mean_absolute_difference_in_changes_between_members_as_percent_of_their_mean_size": 150.0}}}, {"quantity": "the lowest temperature at which the precursor by itself goes on depositing if its carbon can also become graphite with no barrier, in K", "methods_and_checks": ["Our own mean-field simulations of thermal ALD on one face of the film, every 25 °C from 50 to 650 °C, with rate constants from plane-wave DFT: rev-vdW-DF2's structures and vibrations, and each functional's single points. Doses are 10 Pa of the precursor for 2 s and 100 Pa of each co-reactant for 10 s. optB88-vdW is close kin to rev-vdW-DF2, and RPBE has no dispersion, which can give a molecule a false barrier to landing. The model has only the film's own surface and buries free carbon only where a quantity says so, so it can miss the decomposition that ends a real window. It assumes that by-products never return, so that an uphill cycle can run, that a dose of Si or B limits itself, and that just one layer of a compound film can react in a cycle, and mixes freely. It also assumes that H and a co-reactant's own species don't crowd the precursor's, though in DFT's layers they do. Many windows rest on that, so a note gives rev-vdW-DF2's value with shared crowding where it differs. Each cycle has its own list of steps, whose choice can change a carbon-bearing precursor's growth hundreds of times, and decide whether there is any. A full layer can jam, since a step's products need their whole size in it, which can give a false lack of growth. Growth can be very sensitive to those sizes: making one residue 7% smaller cut one cycle's a hundredfold, and giving fragments that differ only in H their own sizes, in place of one, moved some onsets by over 200 K, in several functionals alike. Growth counts as the film's where it's near its composition, the precursor doesn't go on depositing with its residues, and no one foreign solid stays favoured, with over one atom a nm² of its foreign elements on the face, through all the doses (in unlimited growth, the precursor's) of the last cycle, or of most of the last ones where they swing. One usually is after some dose, so a real film may be impure. Growth doesn't count as self-limited where a longer dose of the precursor, or of a co-reactant with Al or Zn, was found to raise the deposit steeply, to several layers. All four functionals put every checked deposition from a halide, a carbonyl or RuO4 too far uphill, by about half of its enthalpy's mean size, so a lack of growth, or etching, may be false even where they agree. This model missed our pass mark against published processes (70% of each outcome right, and temperatures within 50 K, better than guessing their median and 75% in order). So did an earlier version, whose cases guided its changes. It ran at its own doses, on flat faces, and is fitted to no case, but wasn't built blind to any. Growth counted, self-limited or not, at any temperature that the paper tried, unless one foreign solid stayed favoured. The figures are rev-vdW-DF2's. Its new cases are too few for a pass. Of 6 processes that grew the metal, it grew it in 3, but all of those are just old cases with one more dose. In 6 that grew an oxide or a nitride, it grew no metal, but nothing else either. For 7 precursors, its temperatures of decomposition were a mean 219 K from the published ones (42% of the absolute temperature; +162 K with its sign), or 120 K (23%; +40 K) if their carbon can become graphite, against 85 K for guessing their median. Many of the published ones are only upper bounds, and one is disputed. On the old cases, which are no test of the changes, it grew the metal in 19 of the 24 that did (RPBE in 4, and rev-vdW-DF2 in 2 if every adsorbate crowds every other), and wrongly in 3 of the 11 that didn't. It was off by 78 K (16%; +58 K) in 18 lowest reported temperatures of growth, against 47 K for guessing, and by 267 K (50%; +255 K) in 8 of decomposition, or 126 K (24%; +37 K) with graphite, against 86 K. Temperatures outside 50 to 650 °C count as those ends, and without graphite 9 of the 15 precursors didn't decompose below 650 °C. Most of the processes that grew the metal burn the ligands of Ru, Rh or Ir, and none confirms the model's growth from a chloride, or of a silicide or an aluminide. The model also missed our pass mark on published processes for Co, Cu, Ni, Pt, W and four nitrides, with no silicide or aluminide among them. They were listed beforehand, but the model was then changed after runs on closely related cycles, and a few weren't calculated. In rev-vdW-DF2 it grew the metal in 13 of 15 that did (7 if every adsorbate crowds every other, and 4 in RPBE), though two of those were only a Cu precursor's own decomposition. The count stayed at 13 until more of nitrogen's steps were added, which made it 14, but that came after these results had been seen, so the gain is no test. It grew the metal in just 2 of 12 more that had been set aside as poorer tests. It grew a conducting nitride in 2 of 10 that did, and only from 450 °C. Of 28 that gave an oxide, another nitride or nothing, it wrongly grew the conductor in 11 (4 with that crowding), and nothing in 14. With O₂ or O₃ as the only co-reactant, all 12 processes of Co, Cu, Ni and W really gave oxides, but it gave the metal in 7. It was off by a mean 122 K (23% of the absolute temperature; +89 K with its sign) in 11 lowest reported temperatures of growth, most of all on the nitrides, against 79 K for guessing their median. In 11 temperatures of decomposition, many only bounds and none on Cu or Ni, it was off by 264 K (51%; +264 K), or 135 K (26%; +84 K) with graphite, against 66 K. Those figures count as 650 °C the 2 that didn't grow below that, and the 7 that didn't decompose (1 with graphite)."], "members": [{"member": "CoSi(100)", "note": "Perhaps lower in RPBE. Any metal from the precursor by itself grows at this compound face's rates, though it would soon cover the face, so such growth may be false. The precursor's carbon has no sink in the model's main runs, so any that stays shuts the face, and limits the growth by assumption. A lack of deposition by the precursor alone, or a window's upper end, is therefore no sign that it's stable. In the other limit, if its carbon can also become graphite with no barrier, which may be too easy, the precursor alone first goes on depositing at 125 °C in rev-vdW-DF2. Only bare C atoms and chains become graphite, so any other fragments can jam the face, and delay that by over 100 K.", "rev-vdW-DF2": 398.0, "r²SCAN+rVV10": 398.0, "optB88-vdW": 398.0, "RPBE": 323.0}, {"member": "CoSi₂(110)", "note": "With shared crowding, 473 K. Any metal from the precursor by itself grows at this compound face's rates, though it would soon cover the face, so such growth may be false. The precursor's carbon has no sink in the model's main runs, so any that stays shuts the face, and limits the growth by assumption. A lack of deposition by the precursor alone, or a window's upper end, is therefore no sign that it's stable. In the other limit, if its carbon can also become graphite with no barrier, which may be too easy, the precursor alone first goes on depositing at 225 °C in rev-vdW-DF2. Only bare C atoms and chains become graphite, so any other fragments can jam the face, and delay that by over 100 K.", "rev-vdW-DF2": 498.0, "r²SCAN+rVV10": 448.0, "optB88-vdW": 448.0, "RPBE": 648.0}, {"member": "CoSi₂(111)", "note": "Any metal from the precursor by itself grows at this compound face's rates, though it would soon cover the face, so such growth may be false. The precursor's carbon has no sink in the model's main runs, so any that stays shuts the face, and limits the growth by assumption. A lack of deposition by the precursor alone, or a window's upper end, is therefore no sign that it's stable. In the other limit, if its carbon can also become graphite with no barrier, which may be too easy, the precursor alone first goes on depositing at 275 °C in rev-vdW-DF2. Only bare C atoms and chains become graphite, so any other fragments can jam the face, and delay that by over 100 K.", "rev-vdW-DF2": 548.0, "r²SCAN+rVV10": 473.0, "optB88-vdW": 548.0, "RPBE": 548.0}], "agreement": {"margin": 25.0, "all methods but RPBE": {"on_each_member's_sign": {"agree": 3, "disagree": 0}, "on_each_pair's_order": {"agree": 2, "disagree": 0, "too_close_to_tell": 1}}, "all methods": {"on_each_member's_sign": {"agree": 3, "disagree": 0}, "on_each_pair's_order": {"agree": 2, "disagree": 1}}, "r²SCAN+rVV10 against rev-vdW-DF2": {"on_each_member's_sign": {"agree": 3, "disagree": 0}, "on_each_pair's_order": {"agree": 2, "disagree": 0, "too_close_to_tell": 1}, "mean_difference": -41.7, "mean_absolute_difference_as_percent_of_the_mean_size": 8.7, "mean_absolute_difference_in_changes_between_members_as_percent_of_their_mean_size": 50.0}, "optB88-vdW against rev-vdW-DF2": {"on_each_member's_sign": {"agree": 3, "disagree": 0}, "on_each_pair's_order": {"agree": 3, "disagree": 0}, "mean_difference": -16.7, "mean_absolute_difference_as_percent_of_the_mean_size": 3.5, "mean_absolute_difference_in_changes_between_members_as_percent_of_their_mean_size": 33.3}, "RPBE against rev-vdW-DF2": {"on_each_member's_sign": {"agree": 3, "disagree": 0}, "on_each_pair's_order": {"agree": 2, "disagree": 1}, "mean_difference": 25.0, "mean_absolute_difference_as_percent_of_the_mean_size": 15.6, "mean_absolute_difference_in_changes_between_members_as_percent_of_their_mean_size": 150.0}}}, {"quantity": "the width of the film's window of self-limited growth up to 400 °C, in K (25 for each temperature in it)", "methods_and_checks": ["Our own mean-field simulations of thermal ALD on one face of the film, every 25 °C from 50 to 650 °C, with rate constants from plane-wave DFT: rev-vdW-DF2's structures and vibrations, and each functional's single points. Doses are 10 Pa of the precursor for 2 s and 100 Pa of each co-reactant for 10 s. optB88-vdW is close kin to rev-vdW-DF2, and RPBE has no dispersion, which can give a molecule a false barrier to landing. The model has only the film's own surface and buries free carbon only where a quantity says so, so it can miss the decomposition that ends a real window. It assumes that by-products never return, so that an uphill cycle can run, that a dose of Si or B limits itself, and that just one layer of a compound film can react in a cycle, and mixes freely. It also assumes that H and a co-reactant's own species don't crowd the precursor's, though in DFT's layers they do. Many windows rest on that, so a note gives rev-vdW-DF2's value with shared crowding where it differs. Each cycle has its own list of steps, whose choice can change a carbon-bearing precursor's growth hundreds of times, and decide whether there is any. A full layer can jam, since a step's products need their whole size in it, which can give a false lack of growth. Growth can be very sensitive to those sizes: making one residue 7% smaller cut one cycle's a hundredfold, and giving fragments that differ only in H their own sizes, in place of one, moved some onsets by over 200 K, in several functionals alike. Growth counts as the film's where it's near its composition, the precursor doesn't go on depositing with its residues, and no one foreign solid stays favoured, with over one atom a nm² of its foreign elements on the face, through all the doses (in unlimited growth, the precursor's) of the last cycle, or of most of the last ones where they swing. One usually is after some dose, so a real film may be impure. Growth doesn't count as self-limited where a longer dose of the precursor, or of a co-reactant with Al or Zn, was found to raise the deposit steeply, to several layers. All four functionals put every checked deposition from a halide, a carbonyl or RuO4 too far uphill, by about half of its enthalpy's mean size, so a lack of growth, or etching, may be false even where they agree. This model missed our pass mark against published processes (70% of each outcome right, and temperatures within 50 K, better than guessing their median and 75% in order). So did an earlier version, whose cases guided its changes. It ran at its own doses, on flat faces, and is fitted to no case, but wasn't built blind to any. Growth counted, self-limited or not, at any temperature that the paper tried, unless one foreign solid stayed favoured. The figures are rev-vdW-DF2's. Its new cases are too few for a pass. Of 6 processes that grew the metal, it grew it in 3, but all of those are just old cases with one more dose. In 6 that grew an oxide or a nitride, it grew no metal, but nothing else either. For 7 precursors, its temperatures of decomposition were a mean 219 K from the published ones (42% of the absolute temperature; +162 K with its sign), or 120 K (23%; +40 K) if their carbon can become graphite, against 85 K for guessing their median. Many of the published ones are only upper bounds, and one is disputed. On the old cases, which are no test of the changes, it grew the metal in 19 of the 24 that did (RPBE in 4, and rev-vdW-DF2 in 2 if every adsorbate crowds every other), and wrongly in 3 of the 11 that didn't. It was off by 78 K (16%; +58 K) in 18 lowest reported temperatures of growth, against 47 K for guessing, and by 267 K (50%; +255 K) in 8 of decomposition, or 126 K (24%; +37 K) with graphite, against 86 K. Temperatures outside 50 to 650 °C count as those ends, and without graphite 9 of the 15 precursors didn't decompose below 650 °C. Most of the processes that grew the metal burn the ligands of Ru, Rh or Ir, and none confirms the model's growth from a chloride, or of a silicide or an aluminide. The model also missed our pass mark on published processes for Co, Cu, Ni, Pt, W and four nitrides, with no silicide or aluminide among them. They were listed beforehand, but the model was then changed after runs on closely related cycles, and a few weren't calculated. In rev-vdW-DF2 it grew the metal in 13 of 15 that did (7 if every adsorbate crowds every other, and 4 in RPBE), though two of those were only a Cu precursor's own decomposition. The count stayed at 13 until more of nitrogen's steps were added, which made it 14, but that came after these results had been seen, so the gain is no test. It grew the metal in just 2 of 12 more that had been set aside as poorer tests. It grew a conducting nitride in 2 of 10 that did, and only from 450 °C. Of 28 that gave an oxide, another nitride or nothing, it wrongly grew the conductor in 11 (4 with that crowding), and nothing in 14. With O₂ or O₃ as the only co-reactant, all 12 processes of Co, Cu, Ni and W really gave oxides, but it gave the metal in 7. It was off by a mean 122 K (23% of the absolute temperature; +89 K with its sign) in 11 lowest reported temperatures of growth, most of all on the nitrides, against 79 K for guessing their median. In 11 temperatures of decomposition, many only bounds and none on Cu or Ni, it was off by 264 K (51%; +264 K), or 135 K (26%; +84 K) with graphite, against 66 K. Those figures count as 650 °C the 2 that didn't grow below that, and the 7 that didn't decompose (1 with graphite)."], "members": [{"member": "CoSi(100)", "note": "Any metal from the precursor by itself grows at this compound face's rates, though it would soon cover the face, so such growth may be false. The precursor's carbon has no sink in the model's main runs, so any that stays shuts the face, and limits the growth by assumption. A lack of deposition by the precursor alone, or a window's upper end, is therefore no sign that it's stable. In the other limit, if its carbon can also become graphite with no barrier, which may be too easy, the precursor alone first goes on depositing at 125 °C in rev-vdW-DF2. Only bare C atoms and chains become graphite, so any other fragments can jam the face, and delay that by over 100 K. At 275 °C in r²SCAN+rVV10; 225 to 250 °C in RPBE the cycles don't settle, but swing, and their mean is given. Such swings need the model's uniform layer, and may not be real.", "rev-vdW-DF2": 0.0, "r²SCAN+rVV10": 0.0, "optB88-vdW": 0.0, "RPBE": 0.0}, {"member": "CoSi₂(110)", "note": "Any metal from the precursor by itself grows at this compound face's rates, though it would soon cover the face, so such growth may be false. The precursor's carbon has no sink in the model's main runs, so any that stays shuts the face, and limits the growth by assumption. A lack of deposition by the precursor alone, or a window's upper end, is therefore no sign that it's stable. In the other limit, if its carbon can also become graphite with no barrier, which may be too easy, the precursor alone first goes on depositing at 225 °C in rev-vdW-DF2. Only bare C atoms and chains become graphite, so any other fragments can jam the face, and delay that by over 100 K. In rev-vdW-DF2 at 150 to 400 °C a dose converts or removes nearly all of the main solid in the one layer within reach, so with a deeper reach it might go on.", "rev-vdW-DF2": 0.0, "r²SCAN+rVV10": 0.0, "optB88-vdW": 0.0, "RPBE": 0.0}, {"member": "CoSi₂(111)", "note": "Any metal from the precursor by itself grows at this compound face's rates, though it would soon cover the face, so such growth may be false. The precursor's carbon has no sink in the model's main runs, so any that stays shuts the face, and limits the growth by assumption. A lack of deposition by the precursor alone, or a window's upper end, is therefore no sign that it's stable. In the other limit, if its carbon can also become graphite with no barrier, which may be too easy, the precursor alone first goes on depositing at 275 °C in rev-vdW-DF2. Only bare C atoms and chains become graphite, so any other fragments can jam the face, and delay that by over 100 K. In rev-vdW-DF2 at 375 °C a dose converts or removes nearly all of the main solid in the one layer within reach, so with a deeper reach it might go on.", "rev-vdW-DF2": 0.0, "r²SCAN+rVV10": 0.0, "optB88-vdW": 0.0, "RPBE": 0.0}], "agreement": {"margin": 25.0, "all methods but RPBE": {"on_each_member's_sign": {"agree": 0, "disagree": 0, "too_close_to_tell": 3}, "on_each_pair's_order": {"agree": 0, "disagree": 0, "too_close_to_tell": 3}}, "all methods": {"on_each_member's_sign": {"agree": 0, "disagree": 0, "too_close_to_tell": 3}, "on_each_pair's_order": {"agree": 0, "disagree": 0, "too_close_to_tell": 3}}, "r²SCAN+rVV10 against rev-vdW-DF2": {"on_each_member's_sign": {"agree": 0, "disagree": 0, "too_close_to_tell": 3}, "on_each_pair's_order": {"agree": 0, "disagree": 0, "too_close_to_tell": 3}, "mean_difference": 0.0, "mean_absolute_difference_as_percent_of_the_mean_size": null, "mean_absolute_difference_in_changes_between_members_as_percent_of_their_mean_size": null}, "optB88-vdW against rev-vdW-DF2": {"on_each_member's_sign": {"agree": 0, "disagree": 0, "too_close_to_tell": 3}, "on_each_pair's_order": {"agree": 0, "disagree": 0, "too_close_to_tell": 3}, "mean_difference": 0.0, "mean_absolute_difference_as_percent_of_the_mean_size": null, "mean_absolute_difference_in_changes_between_members_as_percent_of_their_mean_size": null}, "RPBE against rev-vdW-DF2": {"on_each_member's_sign": {"agree": 0, "disagree": 0, "too_close_to_tell": 3}, "on_each_pair's_order": {"agree": 0, "disagree": 0, "too_close_to_tell": 3}, "mean_difference": 0.0, "mean_absolute_difference_as_percent_of_the_mean_size": null, "mean_absolute_difference_in_changes_between_members_as_percent_of_their_mean_size": null}}}]}